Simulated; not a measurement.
{"series": "The size of a vacancy of As in crystals with a gap, at the charge -1", "what_changes": "the host", "about": "These values are gathered from the members' own records, and the series may have further members that aren't given here. A pair of members is compared in the methods that have both. The methods disagree on it if two put it in opposite orders, each by more than any stated margin, and it's otherwise too close to tell if one is within that margin. Signs are counted likewise. A percentage is null where the mean size is within the margin. Agreement between methods doesn't show that they're right.", "quantities": [{"quantity": "the relaxation volume with the Fermi level tied to the valence band's edge, in Å³", "methods_and_checks": ["Plane-wave PAW DFT, from supercells' stresses, with each method on its own lattice. Against measurements, and as a share of their mean size, HSE06 missed the volumes of 12 dopants in Si, Ge, GaAs and diamond by 20% on average, the pressure shifts of 16 levels in Si, Ge, GaAs and InP by 19%, and the traceless dipoles of 6 defects in Si and diamond by 26%, with every clear sign right. Most of those levels' shifts are largely the band's own. No other host was checked, and so no oxide or nitride."], "members": [{"member": "zinc-blende AlAs", "HSE06": -25.4, "DD-r²SCAN": -23.8, "r²SCAN": -24.0}, {"member": "zinc-blende BAs", "note": "The search met a lower arrangement of the same atoms, as another defect or with the host rebuilt, so this one is only metastable.", "HSE06": -2.4, "DD-r²SCAN": -2.3, "r²SCAN": -2.5}, {"member": "zinc-blende GaAs", "HSE06": -25.7, "DD-r²SCAN": -25.0, "r²SCAN": -25.3}], "agreement": {"margin": 0.7, "all methods": {"on_each_member's_sign": {"agree": 3, "disagree": 0}, "on_each_pair's_order": {"agree": 2, "disagree": 0, "too_close_to_tell": 1}}, "DD-r²SCAN against HSE06": {"on_each_member's_sign": {"agree": 3, "disagree": 0}, "on_each_pair's_order": {"agree": 2, "disagree": 0, "too_close_to_tell": 1}, "mean_difference": 0.8, "mean_absolute_difference_as_percent_of_the_mean_size": 4.5, "mean_absolute_difference_in_changes_between_members_as_percent_of_their_mean_size": 6.4}, "r²SCAN against HSE06": {"on_each_member's_sign": {"agree": 3, "disagree": 0}, "on_each_pair's_order": {"agree": 2, "disagree": 0, "too_close_to_tell": 1}, "mean_difference": 0.567, "mean_absolute_difference_as_percent_of_the_mean_size": 3.6, "mean_absolute_difference_in_changes_between_members_as_percent_of_their_mean_size": 6.4}}}]}